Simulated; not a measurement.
{"series": "Wet etching by HF with H₃O⁺, with 3 further water molecules: Si–OSiH₃, with OSiH₃ or H on the centre", "what_changes": "the number of H groups on the centre", "about": "These values are gathered from the members' own records, and the series may have further members that aren't given here. A pair of members is compared in the methods that have both. The methods disagree on it if two put it in opposite orders, each by more than any stated margin, and it's otherwise too close to tell if one is within that margin. Signs are counted likewise. A percentage is null where the mean size is within the margin. Agreement between methods doesn't show that they're right.", "quantities": [{"quantity": "the free-energy barrier at 25 °C, in kJ/mol, as the largest rise from the separate reactants, their complex or an intermediate", "methods_and_checks": ["Each cluster is a free molecule, whose name gives the bond that breaks after a dash, or as atoms 1 and 2 of its SMILES, and one step's rate isn't a film's etch rate. The functionals' values are def2-TZVPD single points by PySCF 2.15.1, in SMD water unless another continuum is named, on B3LYP-D4's structures, which a learned potential proposed, and with B3LYP-D4's vibrations. Any CCSD(T) is Psi4 1.11's DLPNO, with MP2's correction to the basis limit and ωB97M-V's solvation. The separate reactants are the cluster alone, and the etchant with its waters, each at 1 mol/L but for water, which is pure. Every method's barrier is along the path whose top is the lowest found by ωB97M-V, though it may start from a minimum beside that path, and every method's highest free energy is on that same path, which needn't be the lowest by the other methods. These calculations missed their check against measurements. ωB97M-V's barriers are 13 kJ/mol (17%) off on average for molecules in water, and order 49 of 53 clearly different pairs rightly, but its differences are about as far off as the measured ones are large. Against films' etch rates it's 27 kJ/mol (30%) off for Si, Ge and their compounds, and 44 (54%) too low for metals' oxides. It orders only 24 of 35 clear pairs of films rightly, and wrongly makes nitride faster than silica in dilute HF, and Ge slower than Si in H₂O₂.", "The etchant's parts start together, and the cost of bringing them together from a dilute bath is left out."], "members": [{"member": "Si(OSiH₃)₃–OSiH₃", "note": "Associative. Its zero leaves out the coming together of HF and H₃O⁺ from a dilute bath, whose free energy is +21 kJ/mol by ωB97M-V at 1 mol/L, from three waters round each.", "ωB97M-V": 74.0, "PBE0-D3(BJ)": 82.4, "r²SCAN-D4": 73.2, "LC-ωPBE-D3(BJ)": 78.0, "ωB97M-V in C-PCM": 94.3}, {"member": "SiH(OSiH₃)₂–OSiH₃", "note": "Associative. Its zero leaves out the coming together of HF and H₃O⁺ from a dilute bath, whose free energy is +21 kJ/mol by ωB97M-V at 1 mol/L, from three waters round each.", "ωB97M-V": 75.0, "PBE0-D3(BJ)": 80.3, "r²SCAN-D4": 74.7, "LC-ωPBE-D3(BJ)": 78.2, "ωB97M-V in C-PCM": 85.6}, {"member": "SiH₂(OSiH₃)–OSiH₃", "note": "Associative. Its zero leaves out the coming together of HF and H₃O⁺ from a dilute bath, whose free energy is +21 kJ/mol by ωB97M-V at 1 mol/L, from three waters round each.", "ωB97M-V": 65.6, "PBE0-D3(BJ)": 65.1, "r²SCAN-D4": 62.9, "LC-ωPBE-D3(BJ)": 66.4, "ωB97M-V in C-PCM": 75.1}, {"member": "SiH₃–OSiH₃", "note": "Associative. Its zero leaves out the coming together of HF and H₃O⁺ from a dilute bath, whose free energy is +21 kJ/mol by ωB97M-V at 1 mol/L, from three waters round each.", "ωB97M-V": 55.2, "PBE0-D3(BJ)": 55.3, "r²SCAN-D4": 54.4, "LC-ωPBE-D3(BJ)": 55.8, "CCSD(T)": 62.2, "ωB97M-V in C-PCM": 65.8}], "agreement": {"margin": 4.0, "all methods": {"on_each_member's_sign": {"agree": 4, "disagree": 0}, "on_each_pair's_order": {"agree": 5, "disagree": 0, "too_close_to_tell": 1}}, "PBE0-D3(BJ) against ωB97M-V": {"on_each_member's_sign": {"agree": 4, "disagree": 0}, "on_each_pair's_order": {"agree": 5, "disagree": 0, "too_close_to_tell": 1}, "mean_difference": 3.32, "mean_absolute_difference_as_percent_of_the_mean_size": 5.3, "mean_absolute_difference_in_changes_between_members_as_percent_of_their_mean_size": 47.1}, "r²SCAN-D4 against ωB97M-V": {"on_each_member's_sign": {"agree": 4, "disagree": 0}, "on_each_pair's_order": {"agree": 5, "disagree": 0, "too_close_to_tell": 1}, "mean_difference": -1.15, "mean_absolute_difference_as_percent_of_the_mean_size": 1.7, "mean_absolute_difference_in_changes_between_members_as_percent_of_their_mean_size": 10.6}, "LC-ωPBE-D3(BJ) against ωB97M-V": {"on_each_member's_sign": {"agree": 4, "disagree": 0}, "on_each_pair's_order": {"agree": 5, "disagree": 0, "too_close_to_tell": 1}, "mean_difference": 2.15, "mean_absolute_difference_as_percent_of_the_mean_size": 3.2, "mean_absolute_difference_in_changes_between_members_as_percent_of_their_mean_size": 18.6}, "ωB97M-V in C-PCM against ωB97M-V": {"on_each_member's_sign": {"agree": 4, "disagree": 0}, "on_each_pair's_order": {"agree": 5, "disagree": 0, "too_close_to_tell": 1}, "mean_difference": 12.7, "mean_absolute_difference_as_percent_of_the_mean_size": 18.9, "mean_absolute_difference_in_changes_between_members_as_percent_of_their_mean_size": 47.8}}}, {"quantity": "the path's highest free energy above the separate reactants at 25 °C, in kJ/mol", "methods_and_checks": ["Each cluster is a free molecule, whose name gives the bond that breaks after a dash, or as atoms 1 and 2 of its SMILES, and one step's rate isn't a film's etch rate. The functionals' values are def2-TZVPD single points by PySCF 2.15.1, in SMD water unless another continuum is named, on B3LYP-D4's structures, which a learned potential proposed, and with B3LYP-D4's vibrations. Any CCSD(T) is Psi4 1.11's DLPNO, with MP2's correction to the basis limit and ωB97M-V's solvation. The separate reactants are the cluster alone, and the etchant with its waters, each at 1 mol/L but for water, which is pure. Every method's barrier is along the path whose top is the lowest found by ωB97M-V, though it may start from a minimum beside that path, and every method's highest free energy is on that same path, which needn't be the lowest by the other methods. These calculations missed their check against measurements. ωB97M-V's barriers are 13 kJ/mol (17%) off on average for molecules in water, and order 49 of 53 clearly different pairs rightly, but its differences are about as far off as the measured ones are large. Against films' etch rates it's 27 kJ/mol (30%) off for Si, Ge and their compounds, and 44 (54%) too low for metals' oxides. It orders only 24 of 35 clear pairs of films rightly, and wrongly makes nitride faster than silica in dilute HF, and Ge slower than Si in H₂O₂.", "The etchant's parts start together, and the cost of bringing them together from a dilute bath is left out."], "members": [{"member": "Si(OSiH₃)₃–OSiH₃", "ωB97M-V": 74.0, "PBE0-D3(BJ)": 82.4, "r²SCAN-D4": 73.2, "LC-ωPBE-D3(BJ)": 78.0, "ωB97M-V in C-PCM": 94.3}, {"member": "SiH(OSiH₃)₂–OSiH₃", "ωB97M-V": 75.0, "PBE0-D3(BJ)": 80.3, "r²SCAN-D4": 74.7, "LC-ωPBE-D3(BJ)": 78.2, "ωB97M-V in C-PCM": 85.6}, {"member": "SiH₂(OSiH₃)–OSiH₃", "ωB97M-V": 65.6, "PBE0-D3(BJ)": 65.1, "r²SCAN-D4": 62.9, "LC-ωPBE-D3(BJ)": 66.4, "ωB97M-V in C-PCM": 75.1}, {"member": "SiH₃–OSiH₃", "ωB97M-V": 55.2, "PBE0-D3(BJ)": 55.3, "r²SCAN-D4": 54.4, "LC-ωPBE-D3(BJ)": 55.8, "CCSD(T)": 62.2, "ωB97M-V in C-PCM": 65.8}], "agreement": {"margin": 4.0, "all methods": {"on_each_member's_sign": {"agree": 4, "disagree": 0}, "on_each_pair's_order": {"agree": 5, "disagree": 0, "too_close_to_tell": 1}}, "PBE0-D3(BJ) against ωB97M-V": {"on_each_member's_sign": {"agree": 4, "disagree": 0}, "on_each_pair's_order": {"agree": 5, "disagree": 0, "too_close_to_tell": 1}, "mean_difference": 3.32, "mean_absolute_difference_as_percent_of_the_mean_size": 5.3, "mean_absolute_difference_in_changes_between_members_as_percent_of_their_mean_size": 47.1}, "r²SCAN-D4 against ωB97M-V": {"on_each_member's_sign": {"agree": 4, "disagree": 0}, "on_each_pair's_order": {"agree": 5, "disagree": 0, "too_close_to_tell": 1}, "mean_difference": -1.15, "mean_absolute_difference_as_percent_of_the_mean_size": 1.7, "mean_absolute_difference_in_changes_between_members_as_percent_of_their_mean_size": 10.6}, "LC-ωPBE-D3(BJ) against ωB97M-V": {"on_each_member's_sign": {"agree": 4, "disagree": 0}, "on_each_pair's_order": {"agree": 5, "disagree": 0, "too_close_to_tell": 1}, "mean_difference": 2.15, "mean_absolute_difference_as_percent_of_the_mean_size": 3.2, "mean_absolute_difference_in_changes_between_members_as_percent_of_their_mean_size": 18.6}, "ωB97M-V in C-PCM against ωB97M-V": {"on_each_member's_sign": {"agree": 4, "disagree": 0}, "on_each_pair's_order": {"agree": 5, "disagree": 0, "too_close_to_tell": 1}, "mean_difference": 12.7, "mean_absolute_difference_as_percent_of_the_mean_size": 18.9, "mean_absolute_difference_in_changes_between_members_as_percent_of_their_mean_size": 47.8}}}]}